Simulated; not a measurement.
{"material": "Fd-3m La₂Hf₂O₇(110) on R-3 TiNb₃O₆(10-11)", "family": "junctions of semiconductors and insulators", "design": {"substrate": "TiNb3O6", "film": "La2Hf2O7", "fit": 1}, "method": "One abrupt interface between two stoichiometric slabs in vacuum, at 0 K, with the film strained to the substrate. Indices are on the axes of each space group's standard setting. Each crystal was relaxed beforehand in r²SCAN+rVV10 in VASP. The learned potential PET-MAD ranked its faces and endings, and with D3 chose the arrangement, and but for magnetic metals and some other magnets set the film's thinning and inner displacements and each slab's far face, which DFT holds as they are. r²SCAN+rVV10 in our DFT code (PAW, 480 eV, dipole correction) relaxed up to 6 Å on each side of the interface, and the same atoms of each slab alone, for up to three pairs of endings. The values are those of the pair with the highest work of separation less the cost of its two cuts, which is the potential's less what the bare slabs gain in DFT. Band edges are those of the unstrained bulk crystals in HSE06, plus any spin–orbit shift from r²SCAN in VASP, lined up by the atoms' potentials in each slab's middle, and followed to the interface along any field there.", "check_against_measurements": {"summary": "The valence offsets were compared with published measurements on 103 pairs, whatever face was measured, and the conduction offsets on 40, many of them derived from measured gaps. They were 0.91 and 0.93 eV off (root mean square). Half of the valence offsets were within 0.38 eV, but 19 missed by over 1 eV, and the worst by 3.9 eV. Sorted afterwards, those with a face that is said to be made neutral by a partly filled plane, or with a warning of a field, did no better than predicting no change, and those with a gap of over 6 eV were about 1.2 eV off. The work and the dipole are unchecked. About a fifth of the library was added after this comparison: most of its magnets, ordered alloys and semimetals, every crystal of over 24 atoms, and those with Pr, Nd or a noble gas.", "properties": {"valence offset": {"bar": "missed, with a mean error in a change of 0.92 eV, against a bar of 0.35 and 1.76 for predicting no change", "least_change_taken_as_resolved": "0.95 eV"}, "conduction offset": {"bar": "missed, with a mean error in a change of 0.70 eV, against a bar of 0.35 and 1.42 for predicting no change", "least_change_taken_as_resolved": "0.95 eV"}}}, "known_limit": "Our DFT code often warns that a k-mesh, which is shifted off Γ, lacks the crystal's symmetry. For 107 bulk crystals with that warning, the HSE06 gaps were within 0.1 eV of VASP's. Its effect on the slabs is untested.", "warnings": ["Nothing tests how far the two crystals would react in time, or whether this interface could be grown. Other faces, endings or oxygen contents can give very different values."], "caution": "Some of these results are doubtful; see the notes after them.", "substrate": {"formula": "TiNb3O6", "space_group": "R-3", "lattice_lengths_A": [7.904, 7.904, 14.392], "face": "(10-11)", "cells_in_the_ending": 1, "outer_planes_before_relaxing": "O, O at 0.5 Å, TiNbO at 0.9 Å, O₂ at 1.5 Å", "on_the_relaxed_bare_face": "each element's outermost atom lies at a depth of 0.0 Å for O, 0.8 Å for Nb and 1.2 Å for Ti", "hse06_gap_eV": 1.35, "r2scan_rvv10_gap_without_spin_orbit_coupling_eV": 0.72, "spin_orbit_coupling_included": true, "bare_ionisation_energy_eV": 4.94, "bare_electron_affinity_eV": 3.59}, "film": {"formula": "La2Hf2O7", "space_group": "Fd-3m", "lattice_lengths_A": [10.736, 10.736, 10.736], "face": "(110)", "cells_in_the_ending": 1, "outer_planes_before_relaxing": "O₂, LaHf at 0.3 Å, O₂ at 0.7 Å, La₂Hf₂O₆ at 2.2 Å (the cut goes through a plane of O₄, and leaves it partly filled, with O₂)", "on_the_relaxed_bare_face": "each element's outermost atom lies at a depth of 0.0 Å for O, 0.2 Å for La and 0.3 Å for Hf", "note": "The lattice lengths are the unstrained crystal's, and the bare levels the strained film's.", "hse06_gap_eV": 5.9, "r2scan_rvv10_gap_without_spin_orbit_coupling_eV": 4.76, "spin_orbit_coupling_included": true, "bare_ionisation_energy_eV": 6.67, "bare_electron_affinity_eV": 0.77}, "fit": "1 cell of La₂Hf₂O₇(110) on 2 of TiNb₃O₆(10-11), with [1-10] along [1-210], in 84.0 Å² and 270 atoms; the film is strained by +4.1% and −1.0% in the plane and −0.8% along its normal", "values": {"valence_offset_eV": -3.03, "conduction_offset_eV": 1.53, "work_of_separation_J_per_m2": 1.35, "shortest_distance_across_A": 1.74, "interface_dipole_eV": -1.29, "alignment": "straddling (type I), with the lower conduction edge in TiNb₃O₆ and the higher valence edge in TiNb₃O₆"}, "standard_errors": {}, "definitions": {"valence_offset_eV": "The film's valence edge less the substrate's.", "conduction_offset_eV": "The film's conduction edge less the substrate's.", "work_of_separation_J_per_m2": "The energy to part the interface into two relaxed slabs, with the film still strained.", "shortest_distance_across_A": "The shortest distance between an atom of the substrate and one of the film.", "interface_dipole_eV": "How far joining raises the film's levels against the substrate's, from where a common vacuum level puts them."}, "search": ["the learned potential PET-MAD, with D3's dispersion, relaxed 32 placings, and has a work of separation of 1.45 J/m² for this one", "TiNb₃O₆ ends, before relaxing and in one cell of its face, in O, O at 0.5 Å, TiNbO at 0.9 Å, O₂ at 1.5 Å", "La₂Hf₂O₇ ends, before relaxing and in one cell of its face, in O₂, LaHf at 0.3 Å, O₂ at 0.7 Å, La₂Hf₂O₆ at 2.2 Å (the cut goes through a plane of O₄, and leaves it partly filled, with O₂)"], "other_endings": [], "bonding": "shortest distance across 1.74 Å (O–Ti, the film's atom first); contacts within 1.17 times their covalent radii and 0.7 Å of both atoms' shortest: O–Ti 2.4 per nm² at 1.74–1.90 Å, Hf–O 2.4 per nm² at 2.10–2.23 Å, O–Nb 1.2 per nm² at 2.50 Å, La–O 2.4 per nm² at 2.51–3.07 Å, La–Nb 1.2 per nm² at 2.96 Å", "structure": {"cell_A": [[-4.718, 6.342, 0.0], [-8.525, -6.342, 0.0], [0.0, 0.0, 57.6]], "symbols": "O O Nb Ti O O O Nb Nb O O Nb Nb O O O Ti Nb O O O O Nb Ti O O O Nb Nb O O Nb Nb O O O Ti Nb O O O O Nb Ti O O O Nb Nb O O Nb Nb O O O Ti Nb O O O O Nb Ti O O O Nb Nb O O Nb Nb O O O Ti Nb O O O O Nb Ti O O O Nb Nb O O Nb Nb O O O Ti Nb O O O O Nb Ti O O O Nb Nb O O Nb Nb O O O Ti Nb O O O O Nb Ti O O O Nb Nb O O Nb Nb O O O Ti Nb O O O O Nb Ti O O O Nb Nb O O Nb Nb O O O Ti Nb O O O O La Hf O O La La Hf Hf O O O O O O O O O O La La Hf Hf O O O O La La Hf Hf O O O O O O O O O O La La Hf Hf O O O O La La Hf Hf O O O O O O O O O O La La Hf Hf O O O O La La Hf Hf O O O O O O O O O O La La Hf Hf O O O O La La Hf Hf O O O O O O O O La Hf O O", "substrate_atoms": 160, "positions_from_the_learned_potential_A": [[-5.0, 0.92, 6.96], [-2.25, 2.26, 7.41], [-4.32, 2.57, 7.72], [-9.92, -2.55, 8.16], [-8.12, -3.0, 7.96], [-3.4, 4.38, 8.33], [-9.66, -0.67, 8.43], [-4.96, 0.12, 8.73], [-2.41, 1.13, 9.19], [-8.78, -5.76, 9.33], [-10.08, -3.31, 9.87], [-7.93, -3.88, 9.92], [-3.57, 3.52, 10.31], [-7.36, -2.05, 10.63], [-11.69, -0.72, 10.8], [-2.18, 0.36, 11.12], [-7.05, -0.32, 11.26], [-4.1, 1.01, 11.37], [-6.15, 1.51, 11.75], [-3.41, 2.82, 12.21], [-6.93, -0.67, 13.09], [-4.18, 0.65, 13.56], [-6.24, 1.14, 13.92], [-3.28, 2.49, 14.05], [-1.52, 1.82, 14.14], [-5.3, 2.89, 14.5], [-11.52, -2.11, 14.69], [-4.93, 5.0, 15.01], [-10.91, -0.3, 15.4], [-8.78, -0.86, 15.53], [-3.47, 1.6, 15.96], [-1.34, 1.04, 16.09], [-5.42, 2.08, 16.47], [-9.25, -3.49, 16.8], [-5.05, 4.19, 16.99], [-10.72, -1.08, 17.35], [-8.97, -1.75, 17.43], [-12.63, -0.4, 17.57], [-1.44, 0.09, 17.92], [-5.32, 1.41, 18.4], [-8.84, -2.08, 19.27], [-4.18, 5.58, 19.74], [-8.14, -0.27, 20.1], [-5.18, 1.07, 20.24], [-3.43, 0.41, 20.32], [-9.1, -4.87, 20.68], [-4.9, 2.82, 20.87], [-8.74, -2.75, 21.19], [-4.29, 4.62, 21.58], [-10.68, -2.28, 21.71], [-5.37, 0.18, 22.14], [-9.87, -0.38, 22.27], [-0.7, 0.66, 22.66], [-2.63, 1.43, 22.98], [-8.86, -3.57, 23.17], [-4.1, 3.84, 23.53], [-10.88, -3.17, 23.61], [-7.91, -1.82, 23.75], [-9.97, -1.33, 24.11], [-7.22, -0.01, 24.58], [-2.22, 2.84, 25.45], [-8.02, -2.17, 25.95], [-10.06, -1.68, 26.31], [-7.12, -0.33, 26.4], [-11.97, -1.03, 26.55], [-2.48, 0.07, 26.81], [-8.73, -4.95, 27.08], [-2.12, 2.2, 27.4], [-8.11, -3.14, 27.8], [-4.06, 2.67, 27.92], [-7.3, -1.23, 28.33], [-11.76, -1.79, 28.53], [-9.23, -0.77, 28.94], [-4.53, 0.06, 29.02], [-2.24, 1.33, 29.39], [-7.92, -3.96, 29.71], [-4.16, 1.8, 29.85], [-9.8, -3.18, 30.0], [-3.33, 3.47, 30.37], [-9.1, -1.54, 30.79], [-11.62, 0.92, 6.96], [-8.87, 2.26, 7.41], [-6.23, -3.78, 7.72], [-8.01, 3.79, 8.16], [-6.22, 3.34, 7.96], [-5.31, -1.96, 8.33], [-3.04, -0.67, 8.43], [-11.58, 0.12, 8.73], [-9.03, 1.13, 9.19], [-6.88, 0.59, 9.33], [-8.18, 3.03, 9.87], [-6.03, 2.46, 9.92], [-5.47, -2.82, 10.31], [-5.46, 4.29, 10.63], [-5.07, -0.72, 10.8], [-8.81, 0.36, 11.12], [-0.43, -0.32, 11.26], [-10.73, 1.01, 11.37], [-8.05, -4.83, 11.75], [-5.32, -3.52, 12.21], [-5.03, 5.67, 13.09], [-10.81, 0.65, 13.56], [-8.14, -5.2, 13.92], [-9.9, 2.49, 14.05], [-8.15, 1.82, 14.14], [-7.2, -3.45, 14.5], [-4.9, -2.11, 14.69], [-6.83, -1.34, 15.01], [-4.29, -0.3, 15.4], [-2.16, -0.86, 15.53], [-10.09, 1.6, 15.96], [-7.96, 1.04, 16.09], [-7.32, -4.27, 16.47], [-7.35, 2.85, 16.8], [-6.95, -2.15, 16.99], [-4.1, -1.08, 17.35], [-7.07, 4.59, 17.43], [-6.01, -0.4, 17.57], [-8.06, 0.09, 17.92], [-7.22, -4.93, 18.4], [-6.93, 4.26, 19.27], [-6.09, -0.77, 19.74], [-1.52, -0.27, 20.1], [-11.8, 1.07, 20.24], [-10.05, 0.41, 20.32], [-7.2, 1.48, 20.68], [-6.8, -3.53, 20.87], [-6.83, 3.59, 21.19], [-6.19, -1.72, 21.58], [-4.06, -2.28, 21.71], [-12.0, 0.18, 22.14], [-3.24, -0.38, 22.27], [-7.32, 0.66, 22.66], [-9.25, 1.43, 22.98], [-6.95, 2.77, 23.17], [-6.01, -2.5, 23.53], [-8.97, 3.18, 23.61], [-6.01, 4.52, 23.75], [-3.35, -1.33, 24.11], [-0.6, -0.01, 24.58], [-8.84, 2.84, 25.45], [-6.08, 4.15, 25.93], [-3.42, -1.7, 26.25], [-0.46, -0.34, 26.42], [-5.36, -1.01, 26.4], [-9.12, 0.06, 26.89], [-6.84, 1.39, 27.09], [-8.79, 2.18, 27.37], [-6.21, 3.21, 27.76], [-5.98, -3.66, 27.84], [-5.39, 5.1, 28.33], [-5.18, -1.75, 28.34], [-2.61, -0.72, 28.76], [-11.13, 0.03, 29.2], [-8.87, 1.38, 29.43], [-6.03, 2.47, 29.77], [-6.15, -4.58, 29.99], [-8.03, 3.23, 29.84], [-5.3, -2.58, 30.2], [-2.69, -1.34, 30.72], [-7.14, 4.36, 50.64], [-4.45, 0.74, 50.63], [-6.96, 1.68, 50.43], [-4.34, -1.3, 50.34], [-6.48, -0.96, 50.14], [-9.34, 2.9, 50.14], [-3.51, 1.82, 48.69], [-5.84, 4.95, 48.7], [-7.56, -1.35, 48.48], [-10.03, 1.98, 48.49], [-5.91, 2.47, 48.68], [-1.4, 0.89, 48.54], [-7.08, -3.34, 48.42], [-8.31, 0.67, 48.72], [-3.83, -0.92, 48.53], [-3.51, 4.25, 48.59], [-6.46, -0.8, 46.97], [-9.11, -1.86, 47.24], [-10.97, 0.64, 47.24], [-9.19, 2.87, 46.97], [-8.73, -4.56, 46.87], [-6.72, 1.86, 46.65], [-4.37, -1.32, 46.62], [-11.14, -1.43, 46.86], [-7.14, 4.44, 46.38], [-4.56, 5.48, 46.35], [-2.63, 2.88, 46.35], [-4.37, 0.71, 46.38], [-10.12, 1.79, 44.84], [-7.76, -1.38, 44.84], [-5.86, 4.97, 44.84], [-3.5, 1.79, 44.84], [-7.62, -3.74, 44.84], [-7.9, 0.98, 44.84], [-5.35, 2.88, 44.84], [-1.65, 0.71, 44.84], [-10.38, -0.86, 44.84], [-5.14, -1.89, 44.84], [-4.57, 5.47, 43.29], [-7.15, 4.46, 43.29], [-4.35, 0.7, 43.29], [-2.65, 2.88, 43.29], [-6.81, 1.79, 42.96], [-8.71, -4.55, 42.95], [-11.07, -1.38, 42.96], [-4.45, -1.38, 42.96], [-9.05, -1.88, 42.62], [-6.47, -0.87, 42.62], [-9.27, 2.88, 42.62], [-10.97, 0.7, 42.62], [-3.5, 1.79, 41.07], [-5.86, 4.96, 41.07], [-7.76, -1.37, 41.07], [-10.12, 1.79, 41.07], [-5.72, 2.6, 41.07], [-1.28, 0.98, 41.07], [-7.25, -3.46, 41.07], [-8.27, 0.71, 41.08], [-3.76, -0.86, 41.07], [-11.76, -1.89, 41.07], [-6.47, -0.87, 39.53], [-9.05, -1.88, 39.53], [-10.97, 0.7, 39.53], [-9.27, 2.88, 39.53], [-8.71, -4.55, 39.19], [-6.81, 1.8, 39.19], [-4.45, -1.38, 39.19], [-11.07, -1.38, 39.19], [-7.15, 4.46, 38.85], [-4.57, 5.47, 38.86], [-2.64, 2.88, 38.86], [-4.35, 0.7, 38.86], [-10.14, 1.78, 37.33], [-7.85, -1.39, 37.37], [-5.84, 5.0, 37.34], [-3.47, 1.79, 37.33], [-7.63, -3.75, 37.28], [-7.92, 0.97, 37.32], [-5.35, 2.89, 37.3], [-1.69, 0.68, 37.36], [-10.4, -0.87, 37.27], [-5.11, -1.92, 37.32], [-4.58, 5.53, 35.76], [-7.11, 4.46, 35.75], [-4.34, 0.69, 35.79], [-2.64, 2.89, 35.8], [-6.78, 1.89, 35.5], [-8.62, -4.57, 35.23], [-11.13, -1.41, 35.32], [-4.39, -1.38, 35.5], [-9.11, -1.95, 35.01], [-6.47, -0.86, 35.19], [-9.21, 2.88, 35.12], [-10.94, 0.65, 34.91], [-3.45, 1.88, 33.67], [-5.76, 4.96, 33.61], [-7.65, -1.43, 33.74], [-10.04, 1.85, 33.53], [-5.82, 2.49, 33.51], [-1.31, 0.91, 33.54], [-7.06, -3.35, 33.71], [-8.34, 0.56, 33.55], [-3.73, -0.82, 33.59], [-3.49, 4.28, 33.61], [-6.39, -0.92, 32.18], [-10.74, 1.32, 31.66], [-6.89, 1.3, 31.82], [-4.45, -1.3, 31.84], [-8.61, 3.06, 32.23], [-4.38, 0.93, 31.49]], "relaxed_positions_A": [[-5.0, 0.92, 6.96], [-2.25, 2.26, 7.41], [-4.32, 2.57, 7.72], [-9.92, -2.55, 8.16], [-8.12, -3.0, 7.96], [-3.4, 4.38, 8.33], [-9.66, -0.67, 8.43], [-4.96, 0.12, 8.73], [-2.41, 1.13, 9.19], [-8.78, -5.76, 9.33], [-10.08, -3.31, 9.87], [-7.93, -3.88, 9.92], [-3.57, 3.52, 10.31], [-7.36, -2.05, 10.63], [-11.69, -0.72, 10.8], [-2.18, 0.36, 11.12], [-7.05, -0.32, 11.26], [-4.1, 1.01, 11.37], [-6.15, 1.51, 11.75], [-3.41, 2.82, 12.21], [-6.93, -0.67, 13.09], [-4.18, 0.65, 13.56], [-6.24, 1.14, 13.92], [-3.28, 2.49, 14.05], [-1.52, 1.82, 14.14], [-5.3, 2.89, 14.5], [-11.52, -2.11, 14.69], [-4.93, 5.0, 15.01], [-10.91, -0.3, 15.4], [-8.78, -0.86, 15.53], [-3.47, 1.6, 15.96], [-1.34, 1.04, 16.09], [-5.42, 2.08, 16.47], [-9.25, -3.49, 16.8], [-5.05, 4.19, 16.99], [-10.72, -1.08, 17.35], [-8.97, -1.75, 17.43], [-12.63, -0.4, 17.57], [-1.44, 0.09, 17.92], [-5.32, 1.41, 18.4], [-8.84, -2.08, 19.27], [-4.18, 5.58, 19.74], [-8.14, -0.27, 20.1], [-5.18, 1.07, 20.24], [-3.43, 0.41, 20.32], [-9.1, -4.87, 20.68], [-4.9, 2.82, 20.87], [-8.74, -2.75, 21.19], [-4.29, 4.62, 21.58], [-10.68, -2.28, 21.71], [-5.37, 0.18, 22.14], [-9.87, -0.38, 22.27], [-0.7, 0.66, 22.66], [-2.63, 1.43, 22.98], [-8.86, -3.57, 23.17], [-4.1, 3.84, 23.53], [-10.88, -3.17, 23.61], [-7.91, -1.82, 23.75], [-9.97, -1.33, 24.11], [-7.22, -0.01, 24.58], [-2.22, 2.84, 25.45], [-8.01, -2.17, 25.94], [-10.05, -1.69, 26.31], [-7.11, -0.33, 26.41], [-11.96, -1.01, 26.54], [-2.48, 0.08, 26.8], [-8.71, -4.94, 27.06], [-2.12, 2.18, 27.39], [-8.1, -3.13, 27.8], [-4.07, 2.65, 27.9], [-7.28, -1.21, 28.31], [-11.77, -1.81, 28.5], [-9.23, -0.77, 28.91], [-4.57, 0.04, 29.04], [-2.24, 1.33, 29.37], [-7.9, -3.93, 29.72], [-4.17, 1.79, 29.81], [-9.79, -3.17, 30.0], [-3.34, 3.47, 30.33], [-9.1, -1.51, 30.77], [-11.62, 0.92, 6.96], [-8.87, 2.26, 7.41], [-6.23, -3.78, 7.72], [-8.01, 3.79, 8.16], [-6.22, 3.34, 7.96], [-5.31, -1.96, 8.33], [-3.04, -0.67, 8.43], [-11.58, 0.12, 8.73], [-9.03, 1.13, 9.19], [-6.88, 0.59, 9.33], [-8.18, 3.03, 9.87], [-6.03, 2.46, 9.92], [-5.47, -2.82, 10.31], [-5.46, 4.29, 10.63], [-5.07, -0.72, 10.8], [-8.81, 0.36, 11.12], [-0.43, -0.32, 11.26], [-10.73, 1.01, 11.37], [-8.05, -4.83, 11.75], [-5.32, -3.52, 12.21], [-5.03, 5.67, 13.09], [-10.81, 0.65, 13.56], [-8.14, -5.2, 13.92], [-9.9, 2.49, 14.05], [-8.15, 1.82, 14.14], [-7.2, -3.45, 14.5], [-4.9, -2.11, 14.69], [-6.83, -1.34, 15.01], [-4.29, -0.3, 15.4], [-2.16, -0.86, 15.53], [-10.09, 1.6, 15.96], [-7.96, 1.04, 16.09], [-7.32, -4.27, 16.47], [-7.35, 2.85, 16.8], [-6.95, -2.15, 16.99], [-4.1, -1.08, 17.35], [-7.07, 4.59, 17.43], [-6.01, -0.4, 17.57], [-8.06, 0.09, 17.92], [-7.22, -4.93, 18.4], [-6.93, 4.26, 19.27], [-6.09, -0.77, 19.74], [-1.52, -0.27, 20.1], [-11.8, 1.07, 20.24], [-10.05, 0.41, 20.32], [-7.2, 1.48, 20.68], [-6.8, -3.53, 20.87], [-6.83, 3.59, 21.19], [-6.19, -1.72, 21.58], [-4.06, -2.28, 21.71], [-12.0, 0.18, 22.14], [-3.24, -0.38, 22.27], [-7.32, 0.66, 22.66], [-9.25, 1.43, 22.98], [-6.95, 2.77, 23.17], [-6.01, -2.5, 23.53], [-8.97, 3.18, 23.61], [-6.01, 4.52, 23.75], [-3.35, -1.33, 24.11], [-0.6, -0.01, 24.58], [-8.84, 2.84, 25.45], [-6.08, 4.15, 25.93], [-3.42, -1.69, 26.24], [-0.45, -0.33, 26.42], [-5.34, -0.99, 26.41], [-9.11, 0.07, 26.87], [-6.82, 1.4, 27.07], [-8.77, 2.17, 27.37], [-6.2, 3.22, 27.76], [-5.98, -3.67, 27.86], [-5.39, 5.12, 28.33], [-5.19, -1.77, 28.34], [-2.62, -0.72, 28.76], [-11.16, 0.01, 29.2], [-8.85, 1.38, 29.42], [-6.03, 2.46, 29.76], [-6.16, -4.62, 29.95], [-8.02, 3.22, 29.85], [-5.26, -2.56, 30.21], [-2.68, -1.35, 30.73], [-7.15, 4.37, 50.64], [-4.46, 0.74, 50.64], [-6.97, 1.68, 50.43], [-4.35, -1.29, 50.34], [-6.49, -0.95, 50.14], [-9.35, 2.9, 50.14], [-3.52, 1.82, 48.69], [-5.85, 4.96, 48.7], [-7.57, -1.34, 48.49], [-10.04, 1.98, 48.49], [-5.92, 2.47, 48.68], [-1.41, 0.9, 48.54], [-7.09, -3.33, 48.42], [-8.32, 0.68, 48.72], [-3.84, -0.92, 48.53], [-3.52, 4.25, 48.59], [-6.47, -0.79, 46.97], [-9.12, -1.86, 47.24], [-10.98, 0.64, 47.24], [-9.2, 2.88, 46.97], [-8.74, -4.56, 46.87], [-6.73, 1.87, 46.65], [-4.38, -1.32, 46.62], [-11.15, -1.43, 46.86], [-7.15, 4.45, 46.38], [-4.57, 5.49, 46.35], [-2.64, 2.89, 46.35], [-4.38, 0.72, 46.38], [-10.13, 1.8, 44.84], [-7.77, -1.37, 44.84], [-5.87, 4.97, 44.84], [-3.51, 1.8, 44.84], [-7.63, -3.74, 44.84], [-7.91, 0.98, 44.84], [-5.36, 2.88, 44.84], [-1.66, 0.71, 44.84], [-10.39, -0.86, 44.84], [-5.15, -1.89, 44.84], [-4.58, 5.48, 43.29], [-7.16, 4.46, 43.29], [-4.36, 0.7, 43.29], [-2.65, 2.89, 43.29], [-6.82, 1.8, 42.96], [-8.72, -4.54, 42.96], [-11.08, -1.38, 42.96], [-4.46, -1.38, 42.96], [-9.06, -1.88, 42.62], [-6.48, -0.87, 42.62], [-9.28, 2.89, 42.62], [-10.98, 0.7, 42.62], [-3.51, 1.8, 41.07], [-5.87, 4.97, 41.08], [-7.77, -1.37, 41.08], [-10.13, 1.8, 41.08], [-5.73, 2.61, 41.08], [-1.29, 0.98, 41.07], [-7.26, -3.46, 41.07], [-8.28, 0.71, 41.08], [-3.77, -0.86, 41.08], [-11.77, -1.89, 41.08], [-6.48, -0.87, 39.53], [-9.06, -1.88, 39.53], [-10.98, 0.7, 39.53], [-9.28, 2.89, 39.53], [-8.72, -4.55, 39.19], [-6.82, 1.8, 39.19], [-4.46, -1.38, 39.19], [-11.08, -1.38, 39.19], [-7.16, 4.46, 38.86], [-4.58, 5.47, 38.86], [-2.65, 2.89, 38.86], [-4.36, 0.7, 38.86], [-10.15, 1.77, 37.3], [-7.85, -1.39, 37.36], [-5.85, 5.0, 37.33], [-3.48, 1.79, 37.32], [-7.64, -3.75, 37.29], [-7.93, 0.97, 37.33], [-5.36, 2.89, 37.31], [-1.7, 0.68, 37.36], [-10.42, -0.86, 37.28], [-5.13, -1.9, 37.32], [-4.58, 5.54, 35.77], [-7.12, 4.47, 35.75], [-4.36, 0.69, 35.78], [-2.65, 2.9, 35.8], [-6.8, 1.88, 35.48], [-8.62, -4.57, 35.24], [-11.14, -1.4, 35.31], [-4.4, -1.38, 35.49], [-9.12, -1.94, 35.01], [-6.49, -0.87, 35.19], [-9.22, 2.88, 35.13], [-10.93, 0.66, 34.92], [-3.48, 1.87, 33.66], [-5.79, 4.96, 33.59], [-7.66, -1.43, 33.74], [-10.04, 1.87, 33.51], [-5.84, 2.5, 33.5], [-1.34, 0.91, 33.58], [-7.05, -3.35, 33.73], [-8.34, 0.57, 33.58], [-3.74, -0.82, 33.6], [-3.51, 4.29, 33.61], [-6.39, -0.92, 32.21], [-10.72, 1.32, 31.64], [-6.92, 1.29, 31.8], [-4.46, -1.27, 31.83], [-8.63, 3.07, 32.27], [-4.4, 0.93, 31.49]], "largest_force_eV_per_A": 0.064}, "notes_on_the_results": {"warnings": ["La₂Hf₂O₇'s bare levels, and so the dipole, are those of its partly filled plane, and may be far from a real surface's. So may the line-up, where the crystals hardly bond.", "The joined cell has rearranged, moving an atom of O in La₂Hf₂O₇ by 2.2 Å, and another search could end elsewhere.", "The crystals have begun to react or mix, and the values include that. These atoms have lost at least half of their shortest bonds to their own crystal, and are bonded to the other: 1 O of La₂Hf₂O₇ (from Hf to Ti)."]}, "run_times": ["structure search with the learned potential PET-MAD and D3 (270 atoms): 572 s on 16 vCPUs (Intel Xeon).", "r²SCAN+rVV10 potentials and edges of a bulk crystal in our DFT code, 2 runs (20 to 22 atoms): 7 to 9 s each on 16 vCPUs (AMD EPYC).", "HSE06 band edges of a bulk crystal in our DFT code, 2 runs (20 to 22 atoms): 20 to 40 s each on 60 vCPUs (AMD EPYC).", "r²SCAN+rVV10 relaxation of a slab in our DFT code, 3 runs (110 to 270 atoms): 121 to 1,421 s each on 16 vCPUs (AMD EPYC, Intel Xeon).", "r²SCAN+rVV10 single point of a slab in our DFT code (270 atoms): 226 s on 60 vCPUs (Intel Xeon).", "r²SCAN+rVV10 single point of a slab in our DFT code, 2 runs (110 to 160 atoms): 85 to 152 s each on 16 vCPUs (Intel Xeon)."]}